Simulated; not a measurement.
{"capacitor": "A film of polar (Pca2₁) ZrO₂ (001), 8 cation planes thick, at the polar bulk's lattice, between Si-ended WSi₂(001) electrodes, polarised upwards, with one O moved from the film's outermost layer into the electrode at the top face", "model": "It's a periodic stack at 0 K, which starts as one domain with abrupt, coherent interfaces, though the search may move their outermost anions. One slab of the electrode joins the film's top to the next image's bottom, which shorts the capacitor. The cell's area is 53.3 Å², each plane has 4 of the film's cations, and the electrodes are strained onto it. Unless a change is named, the film starts stoichiometric, with each face ending in half of a plane of O, one for each outermost cation. Polarisation is counted from the cubic fluorite's, with every O kept between its two planes of cations.", "method": "Plane-wave PAW DFT in VASP 6.6.1 at 520 eV, with 4 irreducible k-points, Gaussian smearing of 0.15 eV and no spin. For each face the learned potential PET-MAD proposed structures, from a basin-hopping search of the registry and the outermost atoms' places, at one orientation of the electrode. Where it found several low ones, they were ranked by three DFT steps each, in a film of 6 cation planes whose middle was held as in the bulk. The whole stack's atoms and its third cell vector were then relaxed in r²SCAN+rVV10, with PET-MAD proposing the steps. Every other method is a single point on that structure. In that relaxed stack PET-MAD tried 12 anions to take and 24 places for the atom. After three DFT steps its best starts had 0.27 eV and 0.00 eV over the one that was relaxed in r²SCAN+rVV10, as a neutral cell. The defect repeats every 53 Å² (1.9×10¹⁴ cm⁻²), with its nearest image 7.3 Å away. A defect can trade electrons with the electrodes, and a charged one is then a sheet of charge, which can cost more than a dilute one would. No atom enters or leaves the cell. Where atoms took each other's sites, the defect is given where it ended. The emptied site is carried with the cation planes beside it. The bands' shifts are those of the electrostatic potential at the cations. A barrier is the distance from the Fermi level to the film's band edge, extrapolated to its outermost cations along the straight line of the electrostatic potential at its middle's atoms, whose slope is the field. In a polar (001) fluorite that line is fitted with a tail from each face, which falls to 31% a plane, so its field is the one that the middle would have without the faces' distortions. r²SCAN+rVV10's edges are those of a crystal that repeats the film's middle, on a Γ-centred mesh and without spin–orbit coupling. A layer's offset is null where it lacks a fifth or more of the bulk's anions. The outermost layer has the O on both sides of the outermost cations.", "known_errors": "Against measurements of which electrode takes more oxygen from Hf₀.₅Zr₀.₅O₂, three of four pairs are in the right order, which just misses our mark. TiN rightly comes before RuO₂, Mo and Pt, but W wrongly comes after Pt, by 0.3 eV (9%). Faces of nearly the same energy can have very different barriers, and the search can miss a lower one. Between HfO₂, Hf₀.₅Zr₀.₅O₂ and ZrO₂ on one electrode, beyond the usual shift between those films, 30% of the barriers differed by over 0.25 eV (14% of their mean), and the worst by 2.5 eV, which can reverse the change on switching. So such a difference may come from the face that was found, and not from the film or electrode.", "numerical_checks": "The relaxation took 6 DFT points, and left a largest force of 0.021 eV/Å. A single point with spin ended with no moment over 0.05 µB.", "the_film's_bulk": {"lattice": "stress-free", "atoms_in_its_cell": 12, "that_cell's_r²SCAN+rVV10_edges_A": [5.269, 5.059, 5.081], "angles_deg": [90.0, 90.0, 90.0], "gaps_eV": {"r²SCAN+rVV10": 4.39, "PBEsol": 3.83, "LDA": 3.79, "RPBE": 3.93, "TASK": 5.1, "HSE06": 5.53}, "the_polar_phase's_r²SCAN+rVV10_polarisation_across_the_film_uC_per_cm2": 54.3, "its_PBEsol_optical_permittivity": 5.43}, "the_electrodes": {"crystal": "tetragonal WSi₂", "face": "Si-ended WSi₂(001)", "r²SCAN+rVV10_bulk_a_b_c_A": [3.205, 3.205, 7.793], "principal_strains_to_fit_the_film_percent": [4.0, -0.2], "atomic_planes": 9, "atoms_in_its_first_plane": {"Si": 5}}, "energy_to_make_it_eV": {"r²SCAN+rVV10": 4.2, "PBEsol": 3.67, "LDA": 3.51, "RPBE": 4.0, "the_methods_agree_in_sign": "yes", "PBEsol_on_a_finer_k-mesh": 3.68}, "without_the_defect": {"outcome": "It stays polar, with 117% of the bulk's polarisation across its middle.", "r²SCAN+rVV10_barriers_at_the_bottom_and_top_eV": {"for_electrons": [1.3, 2.18], "for_holes": [3.12, 2.24]}, "r²SCAN+rVV10_upward_field_MV_per_cm": 5.0}, "r²SCAN+rVV10_surroundings": {"the_emptied_site": {"height_above_the_bottom_cation_plane_A": 17.75, "its_nearest_atoms_before_A": "Zr 1.98; Zr 2.10; O 2.48; O 2.57; Zr 2.63; O 2.65; Zr 2.67; O 2.89", "and_after_A": "O 1.92; Zr 1.93; Zr 2.19; O 2.34; Zr 2.65; O 2.65; Si 2.74; Zr 2.78"}, "the_moved_or_added_atom": {"height_above_the_bottom_cation_plane_A": 21.92, "its_nearest_atoms_A": "Si 1.80; Si 1.83; W 2.15; W 2.17; Si 2.46; Si 2.58; Si 2.58; Si 2.65", "Bader_charge_e": -1.59, "depth_past_the_electrode's_first_plane_of_metal_A": 2.11}, "electrons_that_the_electrode's_own_atoms_gain_at_the_bottom_and_top_by_Bader": [0.15, -1.16], "cation_planes_from_the_bottom": {"height_A": [0.0, 2.52, 5.07, 7.6, 10.14, 12.67, 15.19, 17.63], "cations'_offset_above_their_layer's_anions_A": [null, 0.29, 0.3, 0.3, 0.31, 0.32, 0.32, null], "that_offset_in_the_bulk_A": [0.29, 0.29, 0.29, 0.29, 0.29, 0.29, 0.29, 0.29], "states_at_the_Fermi_level_per_eV_and_cation": [0.068, 0.0033, 0.00025, 2.2e-05, 2.8e-05, 0.00033, 0.0044, 0.057], "cations'_mean_Bader_charge_e": [2.55, 2.68, 2.68, 2.68, 2.68, 2.68, 2.67, 2.26], "that_offset_without_the_defect_A": [null, 0.32, 0.33, 0.33, 0.34, 0.35, 0.36, null], "the_defect's_shift_of_the_bands_against_the_Fermi_level_eV": [-0.14, -0.26, -0.35, -0.45, -0.54, -0.62, -0.67, -0.36]}}, "r²SCAN+rVV10_structure": {"formula": "O64Zr32Si30W15", "cell_A": [[5.269, 5.059, 0.0], [-5.269, 5.059, 0.0], [-0.095, -0.602, 32.921]], "only_these_atoms_are_printed": "those within 4.5 Å of the defect", "the_emptied_site_x_y_z_A": [2.0, 7.02, 17.75], "atoms_x_y_z_A": "O -4.04 3.95 13.97; Zr 2.39 7.63 15.07; Zr 5.04 4.88 15.26; Zr -0.22 4.79 15.28; O 3.15 5.72 15.29; O -1.95 5.76 15.83; O 0.96 6.39 16.26; O -1.37 3.29 16.47; O 1.22 8.85 16.52; O -1.46 8.48 16.53; O 1.27 3.78 16.56; Zr 2.53 5.22 17.31; O 4.54 5.63 17.46; Zr 0.13 2.32 17.67; Zr -0.12 7.56 17.75; Zr -2.53 4.50 17.80; O -0.54 5.42 18.12; O -3.28 6.42 18.16; Si 2.84 4.20 19.73; Si -1.55 2.59 19.79; Si -0.26 5.38 19.80; Si -3.13 6.68 19.84; Si 1.03 8.65 19.87; W -0.93 7.48 20.91; W 0.61 3.42 20.99; W 1.94 6.40 21.13; W -2.32 4.56 21.17; W -0.19 0.46 21.25; O 2.50 2.88 21.92; Si -1.33 2.43 22.41; Si -0.21 5.49 22.42; Si 0.89 8.55 22.42; Si 3.04 4.54 22.46; Si -3.47 6.41 22.54; Si 1.89 6.48 23.74; Si -2.28 4.48 23.76; Si -0.22 0.41 23.76; Si 0.72 3.48 23.80; Si -1.10 7.48 23.82; W 2.96 4.45 25.01; W -3.37 6.51 25.03"}, "notes_on_the_results": {"doubts": ["At one face or both, the electrode's atoms moved by a median of up to 0.3 Å against the film, so the energy includes its sliding or rearranging."]}, "run_times": ["r²SCAN+rVV10 relaxation of the film's bulk crystal in VASP (12 atoms): 608 s on 32 vCPUs (AMD EPYC).", "r²SCAN+rVV10, PBEsol, LDA, RPBE, TASK band edges of the film's bulk crystal in VASP (12 atoms): 92 s on 32 vCPUs (AMD EPYC).", "HSE06 band edges of the film's bulk crystal in VASP (12 atoms): 2,387 s on 32 vCPUs (AMD EPYC).", "r²SCAN+rVV10 Berry phases and PBEsol optical permittivity of the film's bulk crystal in VASP (12 atoms): 736 s on 32 vCPUs (AMD EPYC).", "r²SCAN+rVV10 relaxation of an electrode's bulk crystal in VASP (6 atoms): 1,018 s on 16 vCPUs (AMD EPYC).", "search for an interface's structure with the learned potential PET-MAD, 2 runs (93 atoms): 480 to 490 s each on 32 vCPUs (AMD EPYC).", "first relaxation of a capacitor with the learned potential PET-MAD, 8 runs (117 to 141 atoms): 13 to 21 s each on 8 vCPUs (Intel Xeon).", "r²SCAN+rVV10 relaxation of a capacitor in VASP, with steps from PET-MAD, 11 runs (117 to 141 atoms): 1,139 to 3,574 s each on 32 vCPUs (AMD EPYC, Intel Xeon).", "search for a defect's site with the learned potential PET-MAD (141 atoms): 255 s on 32 vCPUs (AMD EPYC).", "r²SCAN+rVV10 single point of a capacitor in VASP, with Bader charges by critic2, 2 runs (141 atoms): 878 to 1,386 s each on 32 vCPUs (AMD EPYC).", "PBEsol, LDA, RPBE single points of a capacitor in VASP, 2 runs (141 atoms): 994 to 1,006 s each on 32 vCPUs (Intel Xeon).", "PBEsol single point of a capacitor in VASP, 2 runs (141 atoms): 866 to 1,598 s each on 32 vCPUs (AMD EPYC, Intel Xeon).", "r²SCAN+rVV10 single point of a capacitor with spin in VASP, 2 runs (141 atoms): 2,594 to 3,348 s each on 32 vCPUs (AMD EPYC, Intel Xeon).", "TASK single point of a capacitor in VASP (141 atoms): 989 s on 32 vCPUs (AMD EPYC).", "r²SCAN+rVV10 band edges and Berry phase of a crystal that repeats the film's middle in VASP (12 atoms): 98 s on 32 vCPUs (AMD EPYC)."]}